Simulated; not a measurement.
{"series": "Core-level shifts of P in monoclinic HfO₂", "what_changes": "its site, its partner and the charge", "about": "These values are gathered from the members' own records, and the series may have further members that aren't given here. A pair of members is compared in the methods that have both. The methods disagree on it if two put it in opposite orders, each by more than any stated margin, and it's otherwise too close to tell if one is within that margin. Signs are counted likewise. A percentage is null where the mean size is within the margin. Agreement between methods doesn't show that they're right.", "quantities": [{"quantity": "its P 2p shift, against the line of P_Hf(+1) in the same crystal, in eV", "methods_and_checks": ["Each is a ΔSCF shift in VASP, with a whole core hole, on r²SCAN's structure in a cell of 144 sites, and is positive for a higher binding energy. A small v is a vacancy. This method missed its lab check: r²SCAN's shifts of hosts' atoms were a mean 56% off those measured for the same bonds at surfaces, at interfaces and in films, mostly too large at charged defects and too small at neutral ones, and its shifts of guests were 89% off. That of Si–H in silicon had the wrong sign, and no metal's line was checked. In our tests on a few gas molecules, the frozen core of this PAW file for P made P 2p shifts about 8% larger than all-electron ΔSCF's in PySCF."], "members": [{"member": "P_Hf(-1)", "note": "The P has 3 O at 1.65 to 1.70 Å.", "r²SCAN": -2.76, "HSE06": -2.7, "PBEsol": -2.47}, {"member": "P_O(+1)", "note": "The P has 1 O at 1.78 Å and 3 Hf at 2.48 to 2.56 Å. The empty site of O is of kind 2 of 2, which has 3 Hf at 2.04 to 2.14 Å in the perfect crystal.", "r²SCAN": -5.73, "HSE06": -5.73, "PBEsol": -5.18}, {"member": "P_O(-1)", "note": "The P has 5 Hf at 2.38 to 3.06 Å and 8 O at 2.72 to 3.07 Å. The site of O that holds P is of kind 2 of 2, which has 3 Hf at 2.04 to 2.14 Å in the perfect crystal.", "r²SCAN": -8.53, "HSE06": -8.6, "PBEsol": -7.79}], "agreement": {"margin": 0.1, "all methods": {"on_each_member's_sign": {"agree": 3, "disagree": 0}, "on_each_pair's_order": {"agree": 3, "disagree": 0}}, "HSE06 against r²SCAN": {"on_each_member's_sign": {"agree": 3, "disagree": 0}, "on_each_pair's_order": {"agree": 3, "disagree": 0}, "mean_difference": -0.00333, "mean_absolute_difference_as_percent_of_the_mean_size": 0.8, "mean_absolute_difference_in_changes_between_members_as_percent_of_their_mean_size": 2.3}, "PBEsol against r²SCAN": {"on_each_member's_sign": {"agree": 3, "disagree": 0}, "on_each_pair's_order": {"agree": 3, "disagree": 0}, "mean_difference": 0.527, "mean_absolute_difference_as_percent_of_the_mean_size": 9.3, "mean_absolute_difference_in_changes_between_members_as_percent_of_their_mean_size": 7.8}}}]}